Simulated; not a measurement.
{"formula": "Sr4RhTaO8", "space_group": "Cmmm", "property": "phonon spectrum", "method": {"name": "harmonic phonons by finite displacements in r²SCAN", "program": "The DFT code for the forces and phonopy 4.13 for the interpolation, with our own scripts for the force constants and sums", "known_error": "In our tests of r²SCAN on insulators without moments, the highest optical frequency at Γ, without any longitudinal shift, was typically 1.3% from the measured one (91 crystals) and the entropy at 298 K 1.2% (62), with nine in ten within about 6 and 4%, but one soft polar mode was 30% too low."}, "notes": ["The force constants are from frozen waves at 6 distinct wavevectors, on a superlattice that is at least 11 Å across.", "The LO–TO splitting is from Born charges and ε∞ found by perturbation theory with r²SCAN.", "The sums over the modes are given whether or not the crystal survives to each temperature, and leave out anharmonicity and thermal expansion.", "An instability between the calculated wavevectors could be missed, as could a weak one to a uniform strain.", "The Debye temperature is that of a Debye spectrum with the same mean frequency, and can lie far from the usual one, which rests on the sound waves.", "The dispersion's lines are in the reciprocal axes of the conventional cell, and run from Γ up to the wave that doubles the primitive cell. A point with * is interpolated, which is least sure for the lowest branches, and can make a real mode imaginary. At ζ = 0 the longitudinal modes have their shift for that direction.", "Wavevectors q are in the reciprocal axes of the conventional cell. After ≡ comes the shortest equivalent one.", "The values leave out spin–orbit coupling.", "The remaining notes are on the crystal's structure and ground state.", "In our tests on compounds of Rh, Ir, Pd, Pt or Au with oxygen or a halogen, the gap in r²SCAN was typically 30 to 50% narrower than HSE06's, which may itself be too wide."], "structure": {"cell": {"a": 5.574, "b": 12.697, "c": 5.568}, "sites": [["Sr", "4i", 0, 0.3524, 0], ["Sr", "4j", 0, 0.1453, 0.5], ["Rh", "2a", 0, 0, 0], ["Ta", "2c", 0.5, 0, 0.5], ["O", "4i", 0, 0.1642, 0], ["O", "4j", 0, 0.34, 0.5], ["O", "8o", 0.2529, 0, 0.2539]], "relaxed_in": "r²SCAN", "starting_structure": "a guess, made by putting other elements into another crystal's structure, and relaxing or resizing it with learned potentials"}, "values": {"has_imaginary_modes": false, "highest_frequency_cm-1": 887, "optical_frequencies_at_gamma_cm-1": [54, 83, 83, 90, 104, 106, 110, 131, 135, 136, 141, 166, 176, 194, 204, 205, 205, 223, 230, 232, 242, 251, 319, 327, 341, 364, 364, 376, 383, 384, 430, 475, 501, 545, 593, 662, 664, 801, 887], "frequencies_at_zone_boundary_cm-1": {"q = (1, 0, 0) ≡ (0, 1, 0)": [50, 65, 65, 71, 83, 89, 93, 105, 107, 126, 133, 135, 139, 141, 165, 177, 178, 187, 194, 205, 210, 217, 238, 264, 266, 321, 327, 338, 365, 365, 374, 384, 409, 430, 499, 548, 587, 638, 662, 664, 801, 887], "q = (0, 0, 1/2)": [69, 80, 88, 90, 95, 99, 100, 115, 124, 140, 144, 163, 165, 166, 167, 174, 201, 214, 214, 217, 225, 246, 249, 250, 292, 300, 311, 332, 332, 335, 395, 417, 421, 435, 480, 493, 548, 580, 746, 758, 826, 871], "q = (1/2, 1/2, 1/2)": [71, 72, 84, 107, 110, 115, 119, 120, 121, 127, 139, 140, 146, 151, 188, 193, 197, 198, 235, 237, 238, 239, 247, 278, 285, 309, 311, 354, 358, 358, 399, 404, 405, 407, 509, 518, 547, 574, 662, 664, 838, 880], "q = (1/2, 1/2, 0)": [71, 82, 83, 90, 99, 102, 111, 122, 124, 144, 155, 161, 162, 162, 166, 174, 177, 198, 203, 216, 231, 238, 260, 260, 278, 302, 313, 328, 335, 362, 393, 404, 418, 429, 508, 521, 548, 570, 746, 756, 823, 870], "q = (1, 0, 1/2) ≡ (0, 1, 1/2)": [74, 75, 80, 104, 105, 107, 116, 127, 130, 137, 144, 148, 169, 169, 172, 174, 176, 186, 195, 199, 214, 246, 267, 268, 277, 302, 313, 325, 340, 384, 390, 395, 409, 434, 528, 536, 551, 557, 746, 758, 816, 869]}, "dispersion_cm-1": {"(ζ, 0, 0)": {"ζ = 0": [0, 0, 0, 54, 83, 83, 92, 104, 106, 110, 135, 136, 141, 166, 171, 176, 194, 204, 205, 211, 223, 230, 232, 251, 266, 327, 335, 341, 365, 376, 383, 384, 408, 430, 475, 501, 545, 593, 661, 783, 801, 887], "ζ = 1/2*": [69, 84, 84, 85, 102, 105, 107, 122, 126, 143, 145, 157, 165, 168, 170, 172, 178, 202, 211, 213, 231, 235, 251, 260, 284, 305, 310, 329, 336, 371, 393, 397, 417, 433, 491, 527, 550, 573, 746, 757, 823, 870], "ζ = 1": [50, 65, 65, 71, 83, 89, 93, 105, 107, 126, 133, 135, 139, 141, 165, 177, 178, 187, 194, 205, 210, 217, 238, 264, 266, 321, 327, 338, 365, 365, 374, 384, 409, 430, 499, 548, 587, 638, 662, 664, 801, 887]}, "(0, ζ, 0)": {"ζ = 0": [0, 0, 0, 54, 83, 83, 90, 104, 106, 110, 131, 136, 137, 141, 166, 184, 194, 205, 205, 223, 226, 230, 232, 242, 251, 319, 327, 341, 364, 365, 376, 384, 416, 430, 499, 545, 593, 645, 661, 664, 801, 887], "ζ = 1/2*": [39, 40, 69, 70, 81, 83, 94, 97, 106, 106, 132, 133, 147, 151, 162, 163, 180, 199, 204, 207, 223, 228, 234, 256, 259, 327, 328, 330, 365, 365, 380, 381, 409, 432, 502, 544, 591, 641, 662, 664, 801, 887], "ζ = 1": [50, 65, 65, 71, 83, 89, 93, 105, 107, 126, 133, 135, 139, 141, 165, 177, 178, 187, 194, 205, 210, 217, 238, 264, 266, 321, 327, 338, 365, 365, 374, 384, 409, 430, 499, 548, 587, 638, 662, 664, 801, 887]}, "(0, 0, ζ)": {"ζ = 0": [0, 0, 0, 54, 83, 83, 90, 106, 109, 110, 131, 135, 141, 166, 171, 176, 194, 204, 205, 205, 223, 232, 242, 247, 270, 319, 327, 350, 364, 376, 383, 384, 409, 430, 475, 501, 545, 593, 664, 782, 801, 887], "ζ = 1/4*": [45, 57, 79, 85, 89, 89, 102, 107, 116, 129, 135, 148, 150, 162, 170, 174, 198, 201, 206, 209, 223, 240, 246, 250, 281, 313, 319, 342, 348, 350, 390, 409, 413, 432, 477, 497, 547, 587, 693, 791, 802, 881], "ζ = 1/2": [69, 80, 88, 90, 95, 99, 100, 115, 124, 140, 144, 163, 165, 166, 167, 174, 201, 214, 214, 217, 225, 246, 249, 250, 292, 300, 311, 332, 332, 335, 395, 417, 421, 435, 480, 493, 548, 580, 746, 758, 826, 871]}}, "density_of_states": {"bin_width_cm-1": 50, "percent_of_modes": [0, 11, 17, 14, 12, 6, 9, 7, 6, 1, 5, 3, 0, 2, 1, 2, 2, 2]}, "mean_frequency_cm-1": 300, "mean_frequency_by_element_cm-1": {"Sr": 133, "Rh": 268, "Ta": 192, "O": 400}, "debye_temperature_of_the_mean_frequency_K": 575, "widest_gap_cm-1": 40, "branch_groups": [{"branches": 34, "range_cm-1": [0, 435], "kinetic_energy_percent": {"O": 48, "Sr": 35}}, {"branches": 4, "range_cm-1": [475, 645], "kinetic_energy_percent": {"O": 95}}, {"branches": 3, "range_cm-1": [661, 840], "kinetic_energy_percent": {"O": 95}}, {"branches": 1, "range_cm-1": [869, 887], "kinetic_energy_percent": {"O": 99}}], "zero_point_energy_meV_per_atom": 55.8, "vibrational_free_energy_meV_per_atom": {"50 K": 55, "100 K": 53, "200 K": 41, "298 K": 20, "600 K": -83, "1000 K": -275}, "vibrational_entropy_J_per_K_mol_atoms": {"50 K": 1.9, "100 K": 7.0, "200 K": 16.7, "298 K": 24.3, "600 K": 39.8, "1000 K": 52.0}, "isochoric_heat_capacity_J_per_K_mol_atoms": {"50 K": 4.4, "100 K": 10.6, "200 K": 17.3, "298 K": 20.4, "600 K": 23.5, "1000 K": 24.4}, "isochoric_specific_heat_at_298_K_J_per_g_K": 0.375, "mean_on_site_force_constant_N_per_m": {"Sr": 108, "Rh": 540, "Ta": 558, "O": 193}, "rms_displacement_along_one_axis_at_298_K_Å": {"Sr": 0.085, "Rh": 0.05, "Ta": 0.054, "O": 0.094}, "rms_displacement_along_one_axis_at_0_K_Å": {"Sr": 0.041, "Rh": 0.028, "Ta": 0.026, "O": 0.061}, "rms_displacement_by_axis_at_298_K_Å": {"Sr": {"a": 0.093, "b": 0.067, "c": 0.093}, "Rh": {"a": 0.047, "b": 0.057, "c": 0.047}, "Ta": {"a": 0.049, "b": 0.063, "c": 0.049}, "O": {"a": 0.097, "b": 0.089, "c": 0.096}}}, "ground_state": {"method": "r²SCAN", "program": "dft", "energy_above_hull_meV_per_atom": 0, "magnetic_order": "none"}, "notes_on_the_results": {"notes": ["The optical frequencies at Γ are without the shift of the longitudinal modes, which takes none above the highest.", "The zone's boundary is listed only where a wave doubles the cell. The softest mode there has 54% of its kinetic energy on O and 46% on Sr, and moves the atoms mostly along a. O moves furthest."]}, "run_times": {"this_property": ["r²SCAN single point (14 atoms, 128 k-points): 14 s on 4 vCPUs (AMD EPYC).", "r²SCAN single point, 64 runs: from 9 s (14 atoms, 128 k-points) to 32 s (28 atoms, 64 k-points) on 16 vCPUs (AMD EPYC), summing to 20 min.", "r²SCAN DFPT permittivity and Born charges with their ground state (14 atoms, 96 k-points, further k-points of its own for the field's response): 24 s on 16 vCPUs (AMD EPYC).", "phonopy, phonon spectrum and thermal properties from given force constants (14 atoms): 4 s on 4 vCPUs (AMD EPYC).", "phonopy, phonon density of states from given force constants (14 atoms): 3 s on 4 vCPUs (AMD EPYC).", "phonopy, phonon dispersion from given force constants (14 atoms): 2 s on 4 vCPUs (AMD EPYC).", "Together these used 5.5 vCPU-hours."]}}